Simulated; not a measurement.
{"subject": "a clean grain boundary", "material": "NiSi2 (fluorite)", "boundary": "Σ27 (115)[1-10] symmetric tilt boundary", "method": "Plane-wave PAW DFT in our DFT code, at 0 K, without vibrations or spin–orbit coupling. The cell is a periodic bicrystal of 72 atoms, with two equivalent boundaries about 13 Å apart. r²SCAN relaxed its atoms (to 0.01 eV/Å, from a shaken start in place of the program's test for saddles) and its third vector, with the other two held at r²SCAN's bulk lattice. The boundary's energy is the bicrystal's excess over the perfect crystal, on the same k-points in the plane. The work of separation is the energy to part one boundary into two faces in the same repeat, so it has no plastic work and no larger reconstruction. The faces are as the cut leaves them, and may keep part of the boundary. r²SCAN relaxed the faces on a coarser mesh, and their energy is on the bicrystal's. The values in PBEsol and RPBE are single points on r²SCAN's structures, scaled evenly to each method's own bulk volume. The bicrystal's mesh has 96 k-points, a Gaussian smearing of 0.15 eV is extrapolated to none, and the smooth cutoff's middle is 480 eV in r²SCAN, 450 eV in PBEsol and 450 eV in RPBE. The search for lower electronic states was on for these energies.", "search": "Potentials only proposed the structures. 926 trials, many with annealing, varied the grains' slide and the boundary's number of atoms, in repeats of up to 2 coincidence cells, at the crystal's own composition. Most ran on the learned potential NEP89, and the learned potential PET-MAD ranked the best. The first two searches, which were independent, ended on the same energy. r²SCAN relaxed 5 candidates, and this is the lowest that ended soundly, or the simplest within 0.003 J/m² plus 0.7% of it. The cut is the weakest that the potential found among 67 flat and wavy ones, with the two weakest compared in r²SCAN.", "lab_check": "Our energies of conducting compounds' boundaries have no lab check, as we found no usable measurement.", "our_tests": "These are of samples from all our crystals. Of 62 boundaries searched again, about three times as long and from other seeds, 4 fell by 3 to 5% in energy and no other by over 1%. In 30, grains 1.7 times as thick changed the energy by 1.3% on average (at most 6.5%), and the excess volume by 0.03 Å (10% of its mean). Relaxing 13 again, with no symmetry and the program's own tolerances and test for saddles, left 12 within 0.5%, while one grain of the other transformed. On six, VASP's r²SCAN was within 3% of our DFT code's in the work of separation, and in the energy within 4%, or 0.003 J/m² for a twin of 0.02.", "doubts": ["Its work of separation is an upper bound, as a larger repeat or a further search may find a weaker cut."], "geometry": {"relation": "The upper grain is the lower one turned by 180° about the boundary's normal.", "disorientation_deg": 31.6, "lower_grain's_directions": {"x": "[1-10]", "y": "[55-2]"}, "r²SCAN_lattice_constants_A": [5.386, 5.386, 5.386], "in_series": ["symmetric tilt about [1-10], at 31.6° (the tilt angle, which is 0° on (001))"]}, "boundary_energy_J_m2": {"r²SCAN": 0.723, "PBEsol": 0.686, "RPBE": 0.595}, "work_of_separation_J_m2": {"r²SCAN": 2.5, "PBEsol": 2.77, "RPBE": 1.88}, "agreement": "The methods agree on the sign of the boundary's energy, and span 18% of r²SCAN's value. The methods agree on the sign of the work of separation, and span 36% of r²SCAN's value.", "r²SCAN_form": {"about": "A bond joins unlike atoms within 2.92 Å, so any between like atoms go uncounted. An atom is disturbed if its nearest shells, of twelve or more atoms, lie, as a root mean square, over a tenth of the shortest bond from their places in either grain. A hole's radius is the distance from its middle to the nearest nucleus. Counts are for one boundary.", "excess_volume_A3_per_A2": 0.12, "repeat_in_coincidence_cells": 1, "repeat's_area_A2": 37.7, "the_boundary's_plane_is": "no mirror or glide plane", "disturbed_atoms_per_nm2": 47.8, "net_bonds_missing_per_nm2": 10.6, "bonds_cut_in_separation_per_nm2": 21.2, "shortest_distances_A": {"bicrystal": {"Ni–Ni": 2.52, "Ni–Si": 2.23, "Si–Si": 2.39}, "bulk": {"Ni–Ni": 3.81, "Ni–Si": 2.33, "Si–Si": 2.69}}, "roomiest_hole's_radius_A": {"bicrystal": 2.44, "bulk": 2.33}}, "r²SCAN_sites": {"about": "The 12 most disturbed of the boundary's unlike sites, and then the bulk's.", "columns": ["element", "height_over_the_boundary_A", "in_each_repeat", "bonds", "shortest_bond_A", "mean_bond_A", "voronoi_volume_A3", "bader_charge_e"], "rows": [["Si", -0.03, 1, 4, 2.37, 2.37, 14.4, 0.32], ["Si", 0.66, 1, 2, 2.31, 2.31, 13.3, 0.08], ["Ni", -0.28, 1, 7, 2.23, 2.33, 12.7, -0.82], ["Si", -0.75, 1, 3, 2.28, 2.44, 14.1, 0.39], ["Ni", 0.96, 1, 6, 2.25, 2.31, 13.0, -0.72], ["Ni", -1.43, 1, 7, 2.28, 2.32, 11.1, -0.89], ["Si", -1.24, 1, 3, 2.23, 2.28, 13.7, 0.42], ["Si", -1.56, 1, 4, 2.3, 2.33, 14.1, 0.53], ["Ni", 1.86, 1, 8, 2.29, 2.39, 12.0, -0.75], ["Si", 1.09, 1, 4, 2.38, 2.41, 16.0, 0.33], ["Si", -1.95, 1, 4, 2.32, 2.37, 15.4, 0.45], ["Ni", -2.51, 1, 8, 2.28, 2.32, 10.8, -1.1], ["Ni", "bulk", null, 8, 2.33, 2.33, 11.0, -0.98], ["Si", "bulk", null, 4, 2.33, 2.33, 14.0, 0.49]]}, "r²SCAN_other_forms": [{"repeat_in_coincidence_cells": 2, "boundary_energy_J_m2": 0.774, "excess_volume_A3_per_A2": 0.12}, {"repeat_in_coincidence_cells": 1, "boundary_energy_J_m2": 0.801, "excess_volume_A3_per_A2": 0.14}], "r²SCAN_structure": {"about": "The relaxed bicrystal, in Cartesian Å. One boundary lies at z = 12.56, and the other at about 0.", "cell": [[3.809, 0.0, 0.0], [1.904, 9.895, 0.0], [0.0, 0.0, 25.118]], "atoms": ["Si 2.86 9.26 0.66", "Ni 4.76 5.96 0.96", "Si 2.86 2.18 1.09", "Si 0.95 3.85 1.73", "Ni 4.76 9.79 1.86", "Si 2.86 5.65 2.18", "Si 4.76 7.54 2.62", "Ni 2.86 3.49 3.08", "Si 2.86 9.37 3.18", "Si 2.86 1.28 3.68", "Ni 2.86 7.18 3.97", "Si 0.95 3.13 4.29", "Si 2.86 5.01 4.79", "Ni 0.95 0.91 5.00", "Si 4.76 6.82 5.23", "Si 2.86 8.62 5.78", "Ni 0.95 4.65 6.08", "Si 2.86 0.56 6.27", "Si 0.95 2.43 6.77", "Ni 4.76 8.25 7.06", "Si 2.86 4.29 7.36", "Si 4.76 6.08 7.92", "Ni 2.86 2.08 8.03", "Si 2.86 7.89 8.34", "Si 4.76 9.78 8.80", "Ni 2.86 5.73 9.18", "Si 0.95 1.74 9.31", "Si 2.86 3.54 9.91", "Ni 2.86 9.40 10.05", "Si 4.76 5.40 10.61", "Si 2.86 7.20 11.00", "Ni 0.95 3.14 11.13", "Si 4.76 9.08 11.32", "Si 0.95 0.97 11.81", "Ni 4.76 7.06 12.28", "Si 2.86 2.93 12.53", "Si 2.86 0.64 13.22", "Ni 0.95 3.93 13.52", "Si 2.86 7.72 13.65", "Si 4.76 6.04 14.29", "Ni 0.95 0.11 14.42", "Si 2.86 4.24 14.74", "Si 0.95 2.35 15.17", "Ni 2.86 6.41 15.64", "Si 2.86 0.52 15.74", "Si 2.86 8.62 16.24", "Ni 2.86 2.71 16.52", "Si 4.76 6.77 16.85", "Si 2.86 4.89 17.34", "Ni 4.76 8.99 17.56", "Si 0.95 3.08 17.79", "Si 2.86 1.28 18.34", "Ni 4.76 5.24 18.64", "Si 2.86 9.34 18.82", "Si 4.76 7.46 19.33", "Ni 0.95 1.65 19.62", "Si 2.86 5.60 19.92", "Si 0.95 3.81 20.48", "Ni 2.86 7.82 20.59", "Si 2.86 2.01 20.90", "Si 0.95 0.12 21.36", "Ni 2.86 4.16 21.74", "Si 4.76 8.16 21.87", "Si 2.86 6.36 22.47", "Ni 2.86 0.49 22.61", "Si 0.95 4.49 23.17", "Si 2.86 2.69 23.56", "Ni 4.76 6.75 23.69", "Si 0.95 0.82 23.87", "Si 4.76 8.93 24.37", "Ni 0.95 2.83 24.84", "Si 2.86 6.97 25.08"]}, "run_times": ["search for the boundary's low forms, on the learned potential NEP89 (in LAMMPS) and the learned potential PET-MAD, 2 runs: 489 to 781 s each on 16 vCPUs (AMD EPYC, Intel Xeon).", "r²SCAN relaxation of the bulk, in our DFT code (3 atoms): 19 s on 16 vCPUs (AMD EPYC).", "r²SCAN relaxation of one form of the boundary, with single points of it and of the perfect crystal, in our DFT code, 3 runs (66 to 72 atoms): 194 to 232 s each on 16 vCPUs (AMD EPYC).", "r²SCAN relaxation of one form of the boundary, with single points of it and of the perfect crystal, in our DFT code, 2 runs (144 atoms): 275 to 304 s each on 32 vCPUs (AMD EPYC).", "r²SCAN single points of the bicrystal and the perfect crystal, in our DFT code, 2 runs (66 to 72 atoms): 482 to 681 s each on 16 vCPUs (AMD EPYC).", "search for the weakest cut, on the learned potential PET-MAD (72 atoms): 103 s on 16 vCPUs (AMD EPYC).", "r²SCAN relaxation and single point of the cleaved cell, in our DFT code, 2 runs (72 atoms): 828 to 1,322 s each on 16 vCPUs (AMD EPYC).", "PBEsol relaxation of the bulk, in our DFT code (3 atoms): 17 s on 16 vCPUs (AMD EPYC).", "PBEsol single points of the bicrystal and the perfect crystal, in our DFT code (72 atoms): 289 s on 16 vCPUs (AMD EPYC).", "PBEsol single point of the cleaved cell, in our DFT code (72 atoms): 257 s on 16 vCPUs (AMD EPYC).", "RPBE relaxation of the bulk, in our DFT code (3 atoms): 24 s on 16 vCPUs (AMD EPYC).", "RPBE single points of the bicrystal and the perfect crystal, in our DFT code (72 atoms): 283 s on 16 vCPUs (AMD EPYC).", "RPBE single point of the cleaved cell, in our DFT code (72 atoms): 357 s on 16 vCPUs (AMD EPYC).", "r²SCAN single points of the bicrystal and the perfect crystal, in our DFT code (144 atoms): 567 s on 32 vCPUs (AMD EPYC)."]}